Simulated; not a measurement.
{"material": "F-43m InSb(100) on Aea2 Si₂CN₄(100)", "family": "junctions of semiconductors and insulators", "design": {"substrate": "Si2CN4", "film": "InSb", "fit": 1}, "method": "One abrupt interface between two stoichiometric slabs in vacuum, at 0 K, with the film strained to the substrate. Indices are on the axes of each space group's standard setting. Each crystal was relaxed beforehand in r²SCAN+rVV10 in VASP. The learned potential PET-MAD ranked its faces and endings, and with D3 chose the arrangement, and but for magnetic metals and some other magnets set the film's thinning and inner displacements and each slab's far face, which DFT holds as they are. r²SCAN+rVV10 in our DFT code (PAW, 480 eV, dipole correction) relaxed up to 6 Å on each side of the interface, and the same atoms of each slab alone, for up to three pairs of endings. The values are those of the pair with the highest work of separation less the cost of its two cuts, which is the potential's less what the bare slabs gain in DFT. Band edges are those of the unstrained bulk crystals in HSE06, plus any spin–orbit shift from r²SCAN in VASP, lined up by the atoms' potentials in each slab's middle, and followed to the interface along any field there.", "check_against_measurements": {"summary": "The valence offsets were compared with published measurements on 103 pairs, whatever face was measured, and the conduction offsets on 40, many of them derived from measured gaps. They were 0.91 and 0.93 eV off (root mean square). Half of the valence offsets were within 0.38 eV, but 19 missed by over 1 eV, and the worst by 3.9 eV. Sorted afterwards, those with a face that is said to be made neutral by a partly filled plane, or with a warning of a field, did no better than predicting no change, and those with a gap of over 6 eV were about 1.2 eV off. The work and the dipole are unchecked. About a fifth of the library was added after this comparison: most of its magnets, ordered alloys and semimetals, every crystal of over 24 atoms, and those with Pr, Nd or a noble gas.", "properties": {"valence offset": {"bar": "missed, with a mean error in a change of 0.92 eV, against a bar of 0.35 and 1.76 for predicting no change", "least_change_taken_as_resolved": "0.95 eV"}, "conduction offset": {"bar": "missed, with a mean error in a change of 0.70 eV, against a bar of 0.35 and 1.42 for predicting no change", "least_change_taken_as_resolved": "0.95 eV"}}}, "known_limit": "Our DFT code often warns that a k-mesh, which is shifted off Γ, lacks the crystal's symmetry. For 107 bulk crystals with that warning, the HSE06 gaps were within 0.1 eV of VASP's. Its effect on the slabs is untested.", "warnings": ["Nothing tests how far the two crystals would react in time, or whether this interface could be grown. Other faces, endings or oxygen contents can give very different values."], "caution": "Some of these results are doubtful; see the notes after them.", "substrate": {"formula": "Si2CN4", "space_group": "Aea2", "lattice_lengths_A": [5.447, 13.937, 4.835], "face": "(100)", "cells_in_the_ending": 1, "outer_planes_before_relaxing": "SiN, CN₂ at 0.7 Å, SiN at 1.3 Å, SiN at 2.8 Å", "on_the_relaxed_bare_face": "each element's outermost atom lies at a depth of 0.0 Å for N, 0.4 Å for C and 0.5 Å for Si", "hse06_gap_eV": 5.77, "r2scan_rvv10_gap_without_spin_orbit_coupling_eV": 4.9, "spin_orbit_coupling_included": false, "bare_ionisation_energy_eV": 7.69, "bare_electron_affinity_eV": 1.92}, "film": {"formula": "InSb", "space_group": "F-43m", "lattice_lengths_A": [6.528, 6.528, 6.528], "face": "(100)", "cells_in_the_ending": 2, "outer_planes_before_relaxing": "In, Sb₂ at 1.6 Å", "on_the_relaxed_bare_face": "each element's outermost atom lies at a depth of 0.0 Å for In and 0.0 Å for Sb", "note": "The lattice lengths are the unstrained crystal's, and the bare levels the strained film's.", "hse06_gap_eV": 0.09, "r2scan_rvv10_gap_without_spin_orbit_coupling_eV": 0.09, "spin_orbit_coupling_included": true, "bare_ionisation_energy_eV": 4.42, "bare_electron_affinity_eV": 4.33}, "fit": "6 cells of InSb(100) on 4 of Si₂CN₄(100), with [011] along [001], in 134.8 Å² and 280 atoms; the film is strained by +4.8% and +0.7% in the plane and −3.1% along its normal", "values": {"valence_offset_eV": 2.18, "conduction_offset_eV": -3.5, "work_of_separation_J_per_m2": 0.72, "shortest_distance_across_A": 2.09, "interface_dipole_eV": -1.09, "alignment": "straddling (type I), with the lower conduction edge in InSb and the higher valence edge in InSb"}, "standard_errors": {}, "definitions": {"valence_offset_eV": "The film's valence edge less the substrate's.", "conduction_offset_eV": "The film's conduction edge less the substrate's.", "work_of_separation_J_per_m2": "The energy to part the interface into two relaxed slabs, with the film still strained.", "shortest_distance_across_A": "The shortest distance between an atom of the substrate and one of the film.", "interface_dipole_eV": "How far joining raises the film's levels against the substrate's, from where a common vacuum level puts them."}, "search": ["the learned potential PET-MAD, with D3's dispersion, relaxed 32 placings of 2 pairs of endings, and has a work of separation of 0.75 J/m² for this one", "Si₂CN₄ ends, before relaxing and in one cell of its face, in SiN, CN₂ at 0.7 Å, SiN at 1.3 Å, SiN at 2.8 Å", "InSb(100) is made neutral by a partly filled outer plane, and ends, before relaxing and in 2 cells of its face, in In, Sb₂ at 1.6 Å"], "other_endings": ["in the same DFT with InSb ending in Sb, In₂ at 1.6 Å, which ranks 0.38 J/m² behind: valence offset +2.49 eV, conduction offset −3.19 eV, dipole −0.57 eV and work of separation 0.62 J/m², with a bare ionisation energy of 4.63 eV for InSb and Sb–N nearest across (its joined cell's furthest atom, of Sb, moved 2.70 Å; less sure, for a rearranged joined cell and a rearranged bare slab)"], "bonding": "shortest distance across 2.09 Å (Sb–N, the film's atom first); contacts within 1.17 times their covalent radii and 0.7 Å of both atoms' shortest: Sb–N 0.7 per nm² at 2.09 Å, In–N 2.2 per nm² at 2.13–2.21 Å, Sb–Si 3.0 per nm² at 2.53–2.72 Å", "structure": {"cell_A": [[9.67, 0.0, 0.0], [4.835, 13.937, 0.0], [0.0, 0.0, 51.84]], "symbols": "N Si N C N Si N N Si N C N Si N N Si N C N Si N N Si N C N Si N N Si N C N Si N N Si N C N Si N N Si N C N Si N N Si N C N Si N N Si N C N Si N N Si N C N Si N N Si N C N Si N N Si N C N Si N N Si N C N Si N N Si N C N Si N N Si N C N Si N N Si N C N Si N N Si N C N Si N N Si N C N Si N N Si N C N Si N N Si N C N Si N N Si N C N Si N N Si N C N Si N N Si N C N Si N N Si N C N Si N N Si N C N Si N N Si N C N Si N N Si N C N Si N N Si N C N Si N In Sb Sb In In Sb Sb In In Sb Sb In In Sb Sb In In Sb Sb In In Sb Sb In In Sb Sb In In Sb Sb In In Sb Sb In In Sb Sb In In Sb Sb In In Sb Sb In In Sb Sb In In Sb Sb In In Sb Sb In In Sb Sb In In Sb Sb In In Sb Sb In In Sb Sb In In Sb Sb In In Sb Sb In", "substrate_atoms": 196, "positions_from_the_learned_potential_A": [[4.1, 2.68, 6.55], [2.61, 2.33, 7.04], [1.89, 0.84, 6.98], [6.97, 13.57, 7.01], [4.68, 5.42, 7.04], [4.81, 3.79, 7.57], [1.66, 3.5, 7.84], [4.1, 3.74, 9.18], [2.42, 4.1, 9.3], [2.15, 5.76, 9.48], [9.45, 13.9, 9.78], [4.61, 1.13, 10.07], [4.84, 2.79, 10.41], [1.67, 3.19, 10.57], [4.1, 3.17, 11.92], [2.42, 2.82, 12.07], [2.14, 1.2, 12.46], [2.18, 0.0, 12.6], [4.56, 5.77, 12.74], [4.84, 4.15, 13.13], [1.68, 3.8, 13.28], [4.1, 3.8, 14.64], [2.42, 4.15, 14.8], [2.14, 5.77, 15.18], [4.59, 0.0, 15.32], [4.56, 1.2, 15.46], [4.84, 2.82, 15.85], [1.68, 3.17, 16.0], [4.1, 3.17, 17.37], [2.42, 2.82, 17.52], [2.14, 1.2, 17.91], [2.18, 0.0, 18.05], [4.56, 5.77, 18.19], [4.84, 4.15, 18.57], [1.68, 3.8, 18.73], [4.11, 3.77, 20.08], [2.44, 4.14, 20.23], [2.2, 5.77, 20.55], [9.49, 13.9, 20.76], [4.71, 1.16, 20.86], [4.91, 2.79, 21.26], [1.68, 3.17, 21.45], [4.12, 3.13, 22.77], [2.49, 2.62, 22.87], [2.38, 0.9, 22.92], [7.36, 13.69, 23.27], [4.73, 5.86, 23.0], [4.86, 4.32, 23.78], [1.74, 3.17, 24.28], [6.52, 9.65, 6.55], [5.03, 9.3, 7.04], [4.3, 7.8, 6.98], [4.55, 6.6, 7.01], [7.1, 12.39, 7.04], [7.23, 10.76, 7.57], [4.08, 10.46, 7.84], [6.52, 10.71, 9.18], [4.84, 11.07, 9.3], [4.56, 12.73, 9.48], [7.04, 6.93, 9.78], [7.02, 8.1, 10.07], [7.26, 9.76, 10.41], [4.09, 10.16, 10.57], [6.52, 10.14, 11.92], [4.84, 9.78, 12.07], [4.56, 8.16, 12.46], [4.59, 6.97, 12.6], [6.98, 12.74, 12.74], [7.26, 11.12, 13.13], [4.1, 10.77, 13.28], [6.52, 10.77, 14.64], [4.84, 11.12, 14.8], [4.56, 12.74, 15.18], [7.01, 6.97, 15.32], [6.98, 8.16, 15.46], [7.26, 9.78, 15.85], [4.1, 10.14, 16.0], [6.52, 10.14, 17.37], [4.84, 9.78, 17.52], [4.56, 8.16, 17.91], [4.59, 6.97, 18.05], [6.98, 12.74, 18.19], [7.26, 11.12, 18.57], [4.1, 10.77, 18.73], [6.51, 10.79, 20.1], [4.84, 11.17, 20.23], [4.58, 12.79, 20.61], [6.98, 6.99, 20.78], [6.83, 8.17, 20.99], [7.19, 9.79, 21.32], [4.1, 10.19, 21.45], [6.47, 10.18, 22.86], [4.78, 9.89, 22.99], [4.55, 8.22, 23.48], [4.66, 7.04, 23.23], [7.51, 12.58, 23.7], [7.37, 10.94, 24.14], [3.93, 10.73, 24.21], [8.94, 2.68, 6.55], [7.45, 2.33, 7.04], [6.72, 0.84, 6.98], [11.8, 13.57, 7.01], [9.52, 5.42, 7.04], [9.65, 3.79, 7.57], [6.5, 3.5, 7.84], [8.93, 3.74, 9.18], [7.25, 4.1, 9.3], [6.98, 5.76, 9.48], [14.29, 13.9, 9.78], [9.44, 1.13, 10.07], [9.67, 2.79, 10.41], [6.51, 3.19, 10.57], [8.93, 3.17, 11.92], [7.26, 2.82, 12.07], [6.98, 1.2, 12.46], [7.01, 0.0, 12.6], [9.4, 5.77, 12.74], [9.68, 4.15, 13.13], [6.52, 3.8, 13.28], [8.93, 3.8, 14.64], [7.26, 4.15, 14.8], [6.98, 5.77, 15.18], [9.43, 0.0, 15.32], [9.4, 1.2, 15.46], [9.68, 2.82, 15.85], [6.52, 3.17, 16.0], [8.93, 3.17, 17.37], [7.26, 2.82, 17.52], [6.98, 1.2, 17.91], [7.01, 0.0, 18.05], [9.4, 5.77, 18.19], [9.68, 4.15, 18.57], [6.52, 3.8, 18.73], [8.95, 3.81, 20.1], [7.28, 4.17, 20.23], [7.05, 5.81, 20.58], [9.43, 0.04, 20.81], [9.37, 1.22, 21.03], [9.66, 2.86, 21.34], [6.56, 3.2, 21.45], [8.95, 3.28, 22.89], [7.28, 2.89, 23.02], [7.08, 1.2, 23.3], [6.99, 0.01, 23.44], [10.44, 5.62, 23.27], [10.04, 4.12, 23.99], [6.44, 3.85, 24.14], [11.35, 9.65, 6.55], [9.86, 9.3, 7.04], [9.14, 7.8, 6.98], [9.38, 6.6, 7.01], [11.94, 12.39, 7.04], [12.07, 10.76, 7.57], [8.92, 10.46, 7.84], [11.35, 10.71, 9.18], [9.67, 11.07, 9.3], [9.4, 12.73, 9.48], [11.87, 6.93, 9.78], [11.86, 8.1, 10.07], [12.09, 9.76, 10.41], [8.92, 10.16, 10.57], [11.35, 10.14, 11.92], [9.68, 9.78, 12.07], [9.4, 8.16, 12.46], [9.43, 6.97, 12.6], [11.81, 12.74, 12.74], [12.09, 11.12, 13.13], [8.93, 10.77, 13.28], [11.35, 10.77, 14.64], [9.68, 11.12, 14.8], [9.4, 12.74, 15.18], [11.85, 6.97, 15.32], [11.81, 8.16, 15.46], [12.09, 9.78, 15.85], [8.93, 10.14, 16.0], [11.35, 10.14, 17.37], [9.68, 9.78, 17.52], [9.4, 8.16, 17.91], [9.43, 6.97, 18.05], [11.81, 12.74, 18.19], [12.09, 11.12, 18.57], [8.93, 10.77, 18.73], [11.34, 10.76, 20.08], [9.65, 11.1, 20.25], [9.37, 12.71, 20.69], [11.94, 6.96, 20.68], [11.96, 8.15, 20.83], [12.12, 9.77, 21.25], [8.88, 10.07, 21.42], [11.31, 10.06, 22.75], [9.68, 9.54, 22.85], [9.56, 7.85, 22.95], [9.99, 6.74, 23.12], [11.69, 12.74, 23.57], [11.98, 11.12, 23.94], [8.95, 10.24, 24.22], [9.43, 12.28, 45.26], [9.43, 0.3, 45.29], [4.59, 1.03, 45.28], [7.01, 0.66, 43.67], [2.17, 0.66, 43.67], [2.16, 2.98, 42.02], [7.02, 12.27, 42.02], [9.43, 12.27, 40.5], [4.59, 12.27, 40.5], [9.43, 0.65, 38.88], [4.59, 0.65, 38.88], [7.01, 0.65, 37.33], [2.17, 0.65, 37.33], [2.17, 2.97, 35.71], [7.01, 12.27, 35.71], [9.43, 2.97, 34.17], [4.59, 12.27, 34.17], [9.43, 0.65, 32.55], [4.59, 0.65, 32.55], [7.01, 0.65, 31.01], [2.17, 0.65, 31.01], [2.15, 2.96, 29.47], [7.2, 12.3, 29.49], [9.36, 2.75, 28.05], [4.53, 2.74, 27.92], [9.01, 0.68, 26.2], [4.62, 0.75, 26.01], [1.92, 1.46, 25.65], [9.43, 2.99, 45.26], [4.59, 4.95, 45.29], [9.43, 5.68, 45.28], [2.18, 5.3, 43.67], [7.01, 5.3, 43.67], [7.0, 7.62, 42.02], [7.02, 2.98, 42.02], [9.43, 2.97, 40.5], [4.59, 2.97, 40.5], [4.59, 5.3, 38.88], [9.43, 5.3, 38.88], [2.17, 5.3, 37.33], [7.01, 5.3, 37.33], [7.01, 7.62, 35.71], [7.01, 2.97, 35.71], [4.59, 7.62, 34.17], [4.59, 2.97, 34.17], [4.59, 5.3, 32.55], [9.43, 5.3, 32.55], [2.17, 5.3, 31.01], [7.01, 5.3, 31.01], [6.99, 7.62, 29.23], [6.92, 2.98, 29.47], [4.4, 7.42, 27.84], [9.48, 7.82, 27.55], [4.0, 5.0, 26.23], [9.46, 5.08, 26.37], [6.78, 4.77, 26.03], [4.59, 7.63, 45.26], [9.43, 9.59, 45.29], [4.59, 10.32, 45.28], [7.01, 9.95, 43.67], [11.84, 9.95, 43.67], [11.83, 12.27, 42.02], [11.86, 7.62, 42.02], [4.59, 7.62, 40.5], [9.43, 7.62, 40.5], [9.43, 9.94, 38.88], [4.59, 9.94, 38.88], [7.01, 9.94, 37.33], [11.84, 9.94, 37.33], [11.84, 12.27, 35.71], [11.84, 7.62, 35.71], [9.43, 12.27, 34.17], [9.43, 7.62, 34.17], [9.43, 9.94, 32.55], [4.59, 9.94, 32.55], [7.01, 9.94, 31.01], [11.84, 9.94, 31.01], [12.01, 12.22, 29.29], [11.72, 7.61, 29.4], [9.5, 12.51, 27.77], [4.92, 12.43, 27.76], [10.2, 10.34, 25.88], [6.71, 10.43, 26.55], [4.15, 9.41, 25.88]], "relaxed_positions_A": [[4.1, 2.68, 6.55], [2.61, 2.33, 7.04], [1.89, 0.84, 6.98], [6.97, 13.57, 7.01], [4.68, 5.42, 7.04], [4.81, 3.79, 7.57], [1.66, 3.5, 7.84], [4.1, 3.74, 9.18], [2.42, 4.1, 9.3], [2.15, 5.76, 9.48], [9.45, 13.9, 9.78], [4.61, 1.13, 10.07], [4.84, 2.79, 10.41], [1.67, 3.19, 10.57], [4.1, 3.17, 11.92], [2.42, 2.82, 12.07], [2.14, 1.2, 12.46], [2.18, 0.0, 12.6], [4.56, 5.77, 12.74], [4.84, 4.15, 13.13], [1.68, 3.8, 13.28], [4.1, 3.8, 14.64], [2.42, 4.15, 14.8], [2.14, 5.77, 15.18], [4.59, 0.0, 15.32], [4.56, 1.2, 15.46], [4.84, 2.82, 15.85], [1.68, 3.17, 16.0], [4.1, 3.17, 17.37], [2.42, 2.82, 17.52], [2.14, 1.2, 17.91], [2.18, 0.0, 18.05], [4.56, 5.77, 18.19], [4.84, 4.15, 18.57], [1.68, 3.8, 18.73], [4.11, 3.78, 20.09], [2.43, 4.14, 20.24], [2.17, 5.78, 20.55], [9.49, 13.92, 20.75], [4.72, 1.18, 20.83], [4.9, 2.8, 21.26], [1.68, 3.18, 21.46], [4.11, 3.12, 22.78], [2.48, 2.61, 22.88], [2.37, 0.9, 22.89], [7.39, 13.69, 23.24], [4.77, 5.83, 22.99], [4.86, 4.31, 23.79], [1.73, 3.15, 24.3], [6.52, 9.65, 6.55], [5.03, 9.3, 7.04], [4.3, 7.8, 6.98], [4.55, 6.6, 7.01], [7.1, 12.39, 7.04], [7.23, 10.76, 7.57], [4.08, 10.46, 7.84], [6.52, 10.71, 9.18], [4.84, 11.07, 9.3], [4.56, 12.73, 9.48], [7.04, 6.93, 9.78], [7.02, 8.1, 10.07], [7.26, 9.76, 10.41], [4.09, 10.16, 10.57], [6.52, 10.14, 11.92], [4.84, 9.78, 12.07], [4.56, 8.16, 12.46], [4.59, 6.97, 12.6], [6.98, 12.74, 12.74], [7.26, 11.12, 13.13], [4.1, 10.77, 13.28], [6.52, 10.77, 14.64], [4.84, 11.12, 14.8], [4.56, 12.74, 15.18], [7.01, 6.97, 15.32], [6.98, 8.16, 15.46], [7.26, 9.78, 15.85], [4.1, 10.14, 16.0], [6.52, 10.14, 17.37], [4.84, 9.78, 17.52], [4.56, 8.16, 17.91], [4.59, 6.97, 18.05], [6.98, 12.74, 18.19], [7.26, 11.12, 18.57], [4.1, 10.77, 18.73], [6.51, 10.8, 20.1], [4.84, 11.18, 20.23], [4.58, 12.81, 20.57], [6.97, 7.01, 20.77], [6.82, 8.19, 20.98], [7.19, 9.8, 21.32], [4.1, 10.22, 21.46], [6.47, 10.19, 22.86], [4.79, 9.88, 23.0], [4.56, 8.21, 23.42], [4.69, 7.02, 23.18], [7.58, 12.57, 23.64], [7.4, 10.95, 24.13], [3.93, 10.68, 24.25], [8.94, 2.68, 6.55], [7.45, 2.33, 7.04], [6.72, 0.84, 6.98], [11.8, 13.57, 7.01], [9.52, 5.42, 7.04], [9.65, 3.79, 7.57], [6.5, 3.5, 7.84], [8.93, 3.74, 9.18], [7.25, 4.1, 9.3], [6.98, 5.76, 9.48], [14.29, 13.9, 9.78], [9.44, 1.13, 10.07], [9.67, 2.79, 10.41], [6.51, 3.19, 10.57], [8.93, 3.17, 11.92], [7.26, 2.82, 12.07], [6.98, 1.2, 12.46], [7.01, 0.0, 12.6], [9.4, 5.77, 12.74], [9.68, 4.15, 13.13], [6.52, 3.8, 13.28], [8.93, 3.8, 14.64], [7.26, 4.15, 14.8], [6.98, 5.77, 15.18], [9.43, 0.0, 15.32], [9.4, 1.2, 15.46], [9.68, 2.82, 15.85], [6.52, 3.17, 16.0], [8.93, 3.17, 17.37], [7.26, 2.82, 17.52], [6.98, 1.2, 17.91], [7.01, 0.0, 18.05], [9.4, 5.77, 18.19], [9.68, 4.15, 18.57], [6.52, 3.8, 18.73], [8.94, 3.82, 20.1], [7.27, 4.19, 20.24], [7.04, 5.83, 20.56], [9.41, 0.06, 20.8], [9.35, 1.24, 21.03], [9.66, 2.87, 21.35], [6.55, 3.22, 21.46], [8.94, 3.28, 22.9], [7.27, 2.88, 23.02], [7.04, 1.19, 23.26], [7.0, -0.0, 23.41], [10.43, 5.62, 23.28], [10.03, 4.11, 24.01], [6.43, 3.8, 24.18], [11.35, 9.65, 6.55], [9.86, 9.3, 7.04], [9.14, 7.8, 6.98], [9.38, 6.6, 7.01], [11.94, 12.39, 7.04], [12.07, 10.76, 7.57], [8.92, 10.46, 7.84], [11.35, 10.71, 9.18], [9.67, 11.07, 9.3], [9.4, 12.73, 9.48], [11.87, 6.93, 9.78], [11.86, 8.1, 10.07], [12.09, 9.76, 10.41], [8.92, 10.16, 10.57], [11.35, 10.14, 11.92], [9.68, 9.78, 12.07], [9.4, 8.16, 12.46], [9.43, 6.97, 12.6], [11.81, 12.74, 12.74], [12.09, 11.12, 13.13], [8.93, 10.77, 13.28], [11.35, 10.77, 14.64], [9.68, 11.12, 14.8], [9.4, 12.74, 15.18], [11.85, 6.97, 15.32], [11.81, 8.16, 15.46], [12.09, 9.78, 15.85], [8.93, 10.14, 16.0], [11.35, 10.14, 17.37], [9.68, 9.78, 17.52], [9.4, 8.16, 17.91], [9.43, 6.97, 18.05], [11.81, 12.74, 18.19], [12.09, 11.12, 18.57], [8.93, 10.77, 18.73], [11.34, 10.77, 20.08], [9.66, 11.1, 20.26], [9.36, 12.72, 20.66], [11.94, 6.97, 20.67], [12.0, 8.17, 20.78], [12.12, 9.78, 21.25], [8.89, 10.09, 21.43], [11.32, 10.04, 22.74], [9.68, 9.54, 22.85], [9.55, 7.84, 22.93], [9.99, 6.73, 23.12], [11.75, 12.73, 23.55], [11.99, 11.09, 23.95], [8.97, 10.24, 24.23], [9.42, 12.25, 45.31], [9.42, 0.27, 45.34], [4.59, 1.0, 45.33], [7.01, 0.63, 43.72], [2.17, 0.63, 43.72], [2.16, 2.95, 42.07], [7.02, 12.24, 42.07], [9.42, 12.24, 40.55], [4.59, 12.24, 40.55], [9.42, 0.62, 38.93], [4.59, 0.62, 38.93], [7.0, 0.62, 37.38], [2.17, 0.62, 37.38], [2.17, 2.95, 35.76], [7.0, 12.24, 35.76], [9.42, 2.95, 34.22], [4.59, 12.24, 34.22], [9.42, 0.62, 32.6], [4.59, 0.62, 32.6], [7.0, 0.62, 31.06], [2.17, 0.62, 31.06], [2.14, 2.93, 29.5], [7.19, 12.28, 29.52], [9.36, 2.67, 28.07], [4.51, 2.71, 27.93], [8.99, 0.62, 26.17], [4.64, 0.73, 25.99], [1.92, 1.41, 25.63], [9.42, 2.96, 45.31], [4.59, 4.92, 45.34], [9.42, 5.65, 45.33], [2.17, 5.27, 43.72], [7.0, 5.28, 43.72], [6.99, 7.6, 42.07], [7.02, 2.95, 42.07], [9.42, 2.95, 40.55], [4.59, 2.95, 40.55], [4.59, 5.27, 38.93], [9.42, 5.27, 38.93], [2.17, 5.27, 37.38], [7.0, 5.27, 37.38], [7.0, 7.59, 35.76], [7.0, 2.95, 35.76], [4.59, 7.59, 34.22], [4.59, 2.95, 34.22], [4.59, 5.27, 32.6], [9.42, 5.27, 32.6], [2.17, 5.27, 31.06], [7.0, 5.27, 31.06], [6.96, 7.59, 29.26], [6.92, 2.95, 29.49], [4.32, 7.44, 27.89], [9.41, 7.86, 27.51], [4.0, 5.0, 26.23], [9.45, 5.04, 26.4], [6.77, 4.75, 26.05], [4.59, 7.61, 45.31], [9.42, 9.56, 45.34], [4.59, 10.29, 45.33], [7.01, 9.92, 43.72], [11.84, 9.92, 43.72], [11.83, 12.24, 42.07], [11.86, 7.6, 42.07], [4.59, 7.59, 40.55], [9.42, 7.59, 40.55], [9.42, 9.91, 38.93], [4.59, 9.91, 38.93], [7.0, 9.91, 37.38], [11.84, 9.91, 37.38], [11.84, 12.24, 35.76], [11.84, 7.59, 35.76], [9.42, 12.24, 34.22], [9.42, 7.59, 34.22], [9.42, 9.91, 32.6], [4.59, 9.91, 32.6], [7.0, 9.91, 31.06], [11.84, 9.91, 31.06], [12.01, 12.2, 29.33], [11.63, 7.57, 29.44], [9.5, 12.51, 27.8], [4.92, 12.4, 27.8], [10.23, 10.37, 25.9], [6.71, 10.42, 26.51], [4.19, 9.39, 25.93]], "largest_force_eV_per_A": 0.044}, "notes_on_the_results": {"warnings": ["InSb's bare levels, and so the dipole, are those of its partly filled plane, and may be far from a real surface's. So may the line-up, where the crystals hardly bond.", "r²SCAN inverts InSb's bands, at least with spin–orbit coupling, so its shifts are those of its p and s levels at Γ, which were told apart once beforehand. Its edges are less sure for that.", "The joined cell has rearranged, moving an atom of In in InSb by 2.4 Å, and another search could end elsewhere.", "The crystals have begun to react or mix, and the values include that. These atoms have lost at least half of their shortest bonds to their own crystal, and are bonded to the other: 1 In of InSb (from Sb to N).", "Alone, the slab of InSb has rearranged, moving an atom of In by 1.4 Å. Its bare levels are that slab's, and the work is measured against it."]}, "run_times": ["structure search with the learned potential PET-MAD and D3 (280 atoms): 1,345 s on 16 vCPUs (AMD EPYC).", "r²SCAN+rVV10 potentials and edges of a bulk crystal in our DFT code, 2 runs (2 to 14 atoms): 5 s each on 16 vCPUs (AMD EPYC).", "HSE06 band edges of a bulk crystal in our DFT code, 2 runs (2 to 14 atoms): 6 to 16 s each on 16 vCPUs (AMD EPYC).", "r²SCAN+rVV10 relaxation of a slab in our DFT code, 5 runs (84 to 280 atoms): 121 to 3,328 s each on 16 vCPUs (AMD EPYC, Intel Xeon).", "r²SCAN+rVV10 single point of a slab in our DFT code, 5 runs (84 to 280 atoms): 49 to 398 s each on 16 vCPUs (AMD EPYC, Intel Xeon)."]}